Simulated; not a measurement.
{"formula": "HgSb2F12", "space_group": "P-1", "property": "effective masses", "method": {"name": "r²SCAN+rVV10 without spin–orbit coupling or phonons, as the bare bands' conductivity masses, averaged over each edge's carriers at 300 K", "program": "The DFT code and BoltzTraP2 26.3.1", "known_error": "We have no test on bands as narrow as its holes', whose masses depend strongly on the functional, and whose real carriers often hop as small polarons, while in our tests the electrons' masses of 12 semiconductors were 8% off HSE06's."}, "notes": ["A carrier's mass is the harmonic mean over directions.", "The distance to the next band is the least at one k-point, among the states within 0.1 eV of the edge.", "A density-of-states mass gives the effective density of states at 300 K, and can lie under the conductivity mass where a band isn't parabolic.", "Spin–orbit coupling on its heavy atoms can change the masses markedly.", "Values are capped at 50 mₑ. A heavier mass is only rough, and the interpolation's noise can make it far too light.", "Coordinates of k are in the reciprocal axes of the conventional cell.", "The remaining notes are on the crystal's structure and ground state.", "The gap of a halide in r²SCAN+rVV10 is typically 25 to 35% too narrow, by our tests."], "caution": "Some of these results are doubtful; see the notes after them.", "values": {"electron_mass_mₑ": 0.74, "electron_masses_by_direction_mₑ": {"at 20° from the normal to the ac plane": 0.61, "at 14° from a": 0.69, "normal to the ab plane": 1.0}, "electron_mass_within_layers_mₑ": 0.65, "electron_density_of_states_mass_mₑ": 0.74, "effective_density_of_conduction_states_at_300_K_per_cm3": 1.6e+19, "conduction_bottom_at": "Γ", "distance_to_the_next_conduction_band_eV": 2.4, "hole_mass_mₑ": 17, "hole_masses_by_direction_mₑ": {"at 11° from c": 8.3, "at 13° from a": 29, "at 14° from the normal to the ac plane": "over 50"}, "hole_mass_within_layers_mₑ": 27, "hole_density_of_states_mass_mₑ": 13, "effective_density_of_valence_states_at_300_K_per_cm3": 1.2e+21, "valence_top_at": "zone-boundary point k = (0, 0.5, 0)", "distance_to_the_next_valence_band_eV": 0.0}, "structure": {"cell": {"a": 5.044, "b": 5.473, "c": 8.618, "alpha": 103.39, "beta": 91.65, "gamma": 113.85}, "sites": [["Hg", "1a", 0, 0, 0], ["Sb", "2i", 0.2473, 0.4754, 0.726], ["F", "2i", 0.1491, 0.7485, 0.2774], ["F", "2i", 0.1897, 0.7218, 0.627], ["F", "2i", 0.23, 0.711, 0.9305], ["F", "2i", 0.3023, 0.2534, 0.5439], ["F", "2i", 0.3249, 0.2648, 0.8604], ["F", "2i", 0.3373, 0.2963, 0.224]], "relaxed_in": "r²SCAN+rVV10", "starting_structure": "a guess, made by putting other elements into another crystal's structure, and relaxing or resizing it with learned potentials"}, "ground_state": {"method": "r²SCAN+rVV10", "program": "dft", "energy_above_hull_meV_per_atom": 0, "magnetic_order": "none"}, "notes_on_the_results": {"notes": ["Holes, whose edge lies at the zone-boundary point k = (0, 0.5, 0): 8.27 mₑ at 11° from c, 28.8 at 13° from a and 53 at 14° from the normal to the ac plane, with a harmonic mean of 17.2. Within the layers the mass runs from 22.7 mₑ at 11° from [110] to 34.3 at 6° from [1−10], with a harmonic mean of 27.3. Their density-of-states mass, with all bands and valleys, is 13.4 mₑ. At the edge's own wavevector, the next band lies 0.15 eV lower. Among the states within 0.1 eV of the edge, that vertical distance falls to zero.", "HSE06 puts the valence top at Γ, so the holes' masses may differ from these."]}, "run_times": {"this_property": ["r²SCAN+rVV10 single point with band energies, 5 runs (15 atoms, 48 k-points): from 7 s (bands at 141 k-points) to 28 s (bands at 320 k-points) on 16 vCPUs, summing to 78 s.", "BoltzTraP2, band interpolation and Boltzmann transport (15 atoms, 8 bands, 564 irreducible k-points): 13 s on 4 vCPUs (Intel Xeon).", "Together these used 22 vCPU-minutes."]}}